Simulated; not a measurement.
{"property": "segregation of a dopant, solute or vacancy to a planar fault", "host": "Mo", "host_structure": "bcc", "fault": "coherent twin boundary on (1 1 2)", "guest": "Sn on a site of Mo", "series": ["Guests on sites of Mo at the coherent twin boundary on (1 1 2) in bcc Mo"], "definition": "A segregation energy is that of the cell with the guest at a site, less that with it at the reference, 9.0 Å from the fault's middle. A negative one means that the fault binds the guest. The crystal is mirrored across the boundary.", "method": "r²SCAN, with plane waves and PAW, in a fixed periodic cell of 168 sites, in which the faults lie 18 Å apart and the guest 8.9 Å from its images. The learned potential PET-MAD, which knows no charge, relaxed 15 starts, with the guest or its neighbours pushed off each site. r²SCAN relaxed every atom, from each ideal site, keeping each start's symmetry, with each grain's centre held sideways, and also the joint centre of the two twin planes. The plane waves faded out smoothly about a cutoff of 450 eV, with Gaussian smearing of 0.2 eV, and energies are taken to zero width. It was relaxed on 4×4×1 k-points, and its energy is on 7×7×2. The DFT code's search for lower electronic states ran on each final structure, on the coarser mesh, and included magnetic ones. PBEsol and RPBE repeated the main sites as single points on r²SCAN's structures, at 300 and 300 eV. The structures were scaled by 0.993 for PBEsol and 1.008 for RPBE, which brings the pure host to that functional's own volume. There is no spin–orbit coupling, and no vibration or temperature. Neighbours are listed out to 3.33 Å, or to 1.22 times the nearest one's distance if that is more.", "known_errors": "These segregation energies haven't been checked against measurements. Wider or longer cells, or denser k-meshes, moved the energies of ten substitutional solutes in nonmagnetic elemental metals by 0.005 eV (5%) on average, and at most by 0.02. Larger cells weren't tried in compounds. A search with three times the starts and no symmetry changed one of 13 cases drawn at random, none of them an interstitial, by over 0.01 eV. That was Ni in TiN, by 0.06, which can leave its site in several directions. A metal's expansion is an estimate, corrected by the finer mesh's stress and a guessed stiffness, and can differ by 0.05 Å from its relaxed structure's.", "segregation_energy_on_the_site_nearest_the_fault's_middle_eV": {"r2SCAN": -0.223, "PBEsol": -0.206, "RPBE": -0.21}, "agreement": "The methods agree on the sign. They span 0.017, or 8% of their mean size.", "sites": [{"height_ang": 0.0, "segregation_energy_eV": {"r2SCAN": -0.223, "PBEsol": -0.206, "RPBE": -0.21}, "r2SCAN": {"without_the_guest": {"neighbours_ang": "2 Mo at 2.729, 2 Mo at 2.762, 4 Mo at 2.767, 4 Mo at 3.171, 2 Mo at 3.186", "bader_charge_e": 0.0}, "neighbours_ang": "1 Mo at 2.801, 2 Mo at 2.809, 4 Mo at 2.840, 1 Mo at 2.848, 4 Mo at 3.137, 2 Mo at 3.228", "move_off_the_site_ang": 0.05, "bader_charge_e": -0.24, "segregation_on_the_coarser_mesh_eV": -0.227}}, {"height_ang": -1.36, "segregation_energy_eV": {"r2SCAN": -0.208, "PBEsol": -0.195, "RPBE": -0.196}, "r2SCAN": {"without_the_guest": {"neighbours_ang": "1 Mo at 2.698, 3 Mo at 2.711, 2 Mo at 2.729, 2 Mo at 2.767, 1 Mo at 3.130, 2 Mo at 3.143, 2 Mo at 3.171", "bader_charge_e": -0.02}, "neighbours_ang": "1 Mo at 2.746, 2 Mo at 2.783, 2 Mo at 2.803, 3 Mo at 2.842, 1 Mo at 3.106, 2 Mo at 3.135, 2 Mo at 3.148", "move_off_the_site_ang": 0.06, "bader_charge_e": -0.25, "segregation_on_the_coarser_mesh_eV": -0.228}}, {"height_ang": -2.61, "segregation_energy_eV": {"r2SCAN": 0.016}, "r2SCAN": {"without_the_guest": {"neighbours_ang": "2 Mo at 2.711, 1 Mo at 2.719, 2 Mo at 2.729, 2 Mo at 2.734, 1 Mo at 2.762, 4 Mo at 3.143, 1 Mo at 3.150, 1 Mo at 3.186", "bader_charge_e": 0.01}, "neighbours_ang": "2 Mo at 2.791, 1 Mo at 2.799, 1 Mo at 2.804, 4 Mo at 2.817, 2 Mo at 3.112, 2 Mo at 3.132, 1 Mo at 3.162, 1 Mo at 3.180", "move_off_the_site_ang": 0.02, "bader_charge_e": -0.23, "segregation_on_the_coarser_mesh_eV": 0.0}}, {"height_ang": -7.75, "segregation_energy_eV": {"r2SCAN": 0.015}, "r2SCAN": {"without_the_guest": {"neighbours_ang": "7 Mo at 2.728, 1 Mo at 2.735, 6 Mo at 3.150", "bader_charge_e": 0.0}, "neighbours_ang": "2 Mo at 2.801, 6 Mo at 2.805, 4 Mo at 3.137, 2 Mo at 3.141", "move_off_the_site_ang": 0.0, "bader_charge_e": -0.23, "segregation_on_the_coarser_mesh_eV": 0.008}}, {"height_ang": -9.04, "role": "the reference", "stands_at_eV": 0.0, "r2SCAN": {"without_the_guest": {"neighbours_ang": "8 Mo at 2.728, 6 Mo at 3.150", "bader_charge_e": 0.0}, "neighbours_ang": "4 Mo at 2.801, 4 Mo at 2.805, 4 Mo at 3.135, 2 Mo at 3.143", "move_off_the_site_ang": 0.0, "bader_charge_e": -0.22}}], "relaxation_volume_at_the_reference_from_the_cell's_pressure_r2SCAN_ang3": 4.0, "clean_fault_r2SCAN": {"energy_mJ_per_m2": 637, "expansion_along_the_normal_ang": 0.07, "volume_for_each_site_ang3": 15.7}, "perfect_crystal_r2SCAN": {"space_group": "Im-3m (229)", "unstrained_cell_to_which_the_indices_refer": {"a_ang": 3.151, "b_ang": 3.151, "c_ang": 3.151, "alpha": 90.0, "beta": 90.0, "gamma": 90.0}, "bulk_modulus_at_fixed_shape_and_sites_GPa": 272}, "structures_r2SCAN": {"about": "The atoms are those nearest the guest, in Å from it, with z along the fault's normal.", "cell_ang": [[0.0, -8.912, 0.0], [8.186, 4.456, 0.0], [0.0, 0.0, 36.151]], "at_a_height_of_0.0_ang": ["Sn 0.000 0.000 0.000", "Mo -2.801 0.000 0.000", "Mo -0.858 0.000 -2.675", "Mo -0.858 0.000 2.675", "Mo 0.998 -2.266 -1.390", "Mo 0.998 -2.266 1.390", "Mo 0.998 2.266 -1.390", "Mo 0.998 2.266 1.390", "Mo 2.848 0.000 0.000", "Mo -1.754 2.220 -1.354", "Mo -1.754 2.220 1.354", "Mo -1.754 -2.220 -1.354", "Mo -1.754 -2.220 1.354", "Mo 1.873 0.000 -2.629", "Mo 1.873 0.000 2.629", "Mo -3.594 0.000 -2.625", "Mo -3.594 0.000 2.625", "Mo 0.056 4.456 0.000", "Mo 0.072 -2.238 -3.922", "Mo 0.072 -2.238 3.922", "Mo 0.072 2.238 -3.922", "Mo 0.072 2.238 3.922", "Mo 3.710 -2.220 -1.365", "Mo 3.710 -2.220 1.365", "Mo 3.710 2.220 -1.365", "Mo 3.710 2.220 1.365"], "at_the_reference": ["Sn 0.000 0.000 0.000", "Mo 2.800 0.000 -0.004", "Mo -2.800 0.000 0.004", "Mo -0.928 0.000 -2.645", "Mo 0.928 0.000 2.645", "Mo -0.936 2.289 1.324", "Mo 0.936 2.289 -1.324", "Mo -0.936 -2.289 1.324", "Mo 0.936 -2.289 -1.324", "Mo -1.813 2.213 -1.283", "Mo 1.813 2.213 1.283", "Mo -1.813 -2.213 -1.283", "Mo 1.813 -2.213 1.283", "Mo -1.810 0.000 2.570", "Mo 1.810 0.000 -2.570", "Mo 0.000 -4.456 0.000", "Mo -3.645 -2.231 1.296", "Mo 3.645 2.231 -1.296", "Mo -3.645 2.231 1.296", "Mo 3.645 -2.231 -1.296", "Mo 3.654 0.000 2.586", "Mo -3.654 0.000 -2.586", "Mo 0.003 2.238 3.882", "Mo -0.003 2.238 -3.882", "Mo 0.003 -2.238 3.882", "Mo -0.003 -2.238 -3.882"]}, "run_times": ["r²SCAN relaxation of the perfect crystal, in the DFT code (1 atoms): 13 s on 8 vCPUs (AMD EPYC).", "a search of a boundary's structures on the learned potential PET-MAD (28 atoms): 36 s on 16 vCPUs (Intel Xeon).", "r²SCAN relaxation of a fault, with single points of it and of the perfect crystal, in the DFT code, in which at least one calculation stopped for want of memory (28 atoms): 1,728 s on 16 vCPUs (AMD EPYC).", "a search of a guest's sites and forms on the learned potential PET-MAD (168 atoms): 88 s on 16 vCPUs (AMD EPYC).", "r²SCAN runs of the wide cell without a guest, in the DFT code, 2 runs (168 atoms): 159 to 1,948 s each on 16 vCPUs (AMD EPYC).", "r²SCAN relaxation and single point of a guest at one site, in the DFT code, 5 runs (168 atoms): 1,959 to 2,474 s each on 32 vCPUs (AMD EPYC, Intel Xeon).", "PBEsol search for the perfect crystal's volume, in the DFT code (1 atoms): 5 s on 8 vCPUs (AMD EPYC).", "PBEsol single points on r²SCAN's structures, in the DFT code, 3 runs (168 atoms): 998 to 1,152 s each on 16 vCPUs (AMD EPYC, Intel Xeon).", "RPBE search for the perfect crystal's volume, in the DFT code (1 atoms): 6 s on 8 vCPUs (AMD EPYC).", "RPBE single points on r²SCAN's structures, in the DFT code, 3 runs (168 atoms): 934 to 1,321 s each on 16 vCPUs (Intel Xeon)."]}